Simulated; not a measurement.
{"formula": "V11Ga", "space_group": "Immm", "property": "orbital make-up of the electronic states", "method": {"name": "r²SCAN, with Löwdin's projections of the states", "program": "our DFT code", "known_error": "In our tests on 61 crystals, our DFT code and VASP agreed within 0.05 eV on a centre and 1 point on a share nine times in ten, but another choice of orbitals often changes a share by 10 to 60% of itself, and typically moves a centre by 0.1 eV, or by 0.3 for an early metal's d and 0.7 for a metal's p."}, "notes": ["Our DFT code projects the states on free atoms' orbitals, made orthogonal by Löwdin's method, and our own script averages over energy, so counts and shares are approximate.", "A shell's centre is the mean energy of the middle 80% of its filled states, over all its element's atoms, and its marks are the means around their 10% and 90% points. Its count includes its share of the bonds, so a formally empty shell has one too.", "Energies are from the Fermi level, and states are counted down to −17 eV. A shell may have gaps between its marks, so its centre is a mean and needn't be a level. Weight in a distant band can pull a mark far out, and the centre too.", "Densities of states are of both spins, and are converged to about 5%, except beside narrow peaks and in dips. Those at the Fermi level are averaged over about 0.1 eV, so beside a steep edge they take in its tail.", "The rest of the states lies in shells that aren't named, such as most elements' outer s, or in no orbital, as between the atoms. Most metals' empty p shells aren't projected on, so their neighbours' counts and shares take in part of that weight.", "The remaining notes are on the crystal's structure and ground state.", "r²SCAN can give a metal moments that are too large, or that the real one lacks, and can choose the wrong order."], "values": {"filled_shells": {"V 3d": {"electrons_per_atom": 4.0, "centre_eV": -1.56, "lower_mark_eV": -3.1, "upper_mark_eV": -0.4}, "Ga 4s": {"electrons_per_atom": 1.2, "centre_eV": -7.22, "lower_mark_eV": -8.2, "upper_mark_eV": -3.7}, "Ga 4p": {"electrons_per_atom": 2.8, "centre_eV": -2.89, "lower_mark_eV": -4.9, "upper_mark_eV": -0.8}}, "states_at_the_fermi_level_per_eV_per_atom": 1.19, "mean_states_per_eV_per_atom_in_ranges_from_the_fermi_level": {"−1.5 to 0 eV": 1.45, "−0.3 to 0 eV": 1.18, "0 to 0.3 eV": 1.23, "0 to 1.5 eV": 0.84}, "shares_at_the_fermi_level_percent": {"V 3d": 89, "Ga 4p": 2, "the rest": 9}, "states_at_the_fermi_level_per_eV_per_atom_of_its_element": {"V 3d": 1.15, "Ga 4s": 0.039, "Ga 4p": 0.25}}, "structure": {"cell": {"a": 4.248, "b": 6.02, "c": 12.741}, "sites": [["V", "2a", 0, 0, 0], ["V", "4h", 0, 0.2672, 0.5], ["V", "4i", 0, 0, 0.3367], ["V", "4j", 0.5, 0, 0.1682], ["V", "8l", 0, 0.2434, 0.172], ["Ga", "2d", 0.5, 0, 0.5]], "relaxed_in": "r²SCAN", "starting_structure": "a guess, made by putting other elements into another crystal's structure, and relaxing or resizing it with learned potentials"}, "ground_state": {"method": "r²SCAN", "program": "our DFT code", "energy_above_hull_meV_per_atom": 13, "magnetic_order": "antiferromagnetic"}, "notes_on_the_results": {"notes": ["Within 1.5 eV of the Fermi level the density of states, per eV and atom and averaged over about 0.1 eV, is highest (2.25) at −1.20 eV. It stays above half of that from −1.78 to −0.53 eV, which reaches beyond those 1.5 eV. Within 1.5 eV of the Fermi level it is lowest (0.52) at +0.65 eV."]}, "run_times": {"this_property": ["Our DFT code, r²SCAN single point with density of states (12 atoms, 9×9×9 k-mesh, 16×16×16 k-mesh for the density of states, spin-polarised): 3.8 min on 16 vCPUs (AMD EPYC)."]}}